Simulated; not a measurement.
{"interface": "coincidence interface of Al3Sc(111) with Ti(0001)", "series": ["Clean interfaces of Al3Sc(111) with liners and caps", "Clean interfaces of conductors with Ti(0001)"], "method": "Plane-wave PAW r²SCAN in our DFT code, at 0 K, with a smooth cutoff centred on 360 eV. The cell is a superlattice of 120 atoms and 87 Å², with no vacuum. The wire, Al3Sc, has its own lattice, and its partner is strained to fit. The atoms and the period were relaxed with 3×3 k-points in the plane and 0.25 eV of Gaussian smearing. The works are from single points with 4×4 k-points and 0.2 eV, extrapolated to no smearing, each with a search for lower electronic states, magnetic ones included. The superlattice's k-points are staggered along z on purpose, for which our DFT code can warn of an asymmetric mesh. A parted cell has 13 Å of vacuum and a dipole correction, and was shaken and relaxed, with the atoms at the superlattice's second interface held. No reconstruction of a bare face was searched for. r²SCAN+rVV10, PBEsol and RPBE are single points on those structures, scaled to their own volumes of Al3Sc.", "search": "The learned potentials PET-MAD-XS and PET-MAD proposed forms of a slab, in three independent searches. They made 78 relaxations and 176 short anneals, over translations of one crystal and over the number of Al3Sc formula units at the interface. DFT's low forms then had 8 anneals of 20 ps on another learned potential. The orientation and the partner's termination were chosen, and not searched. The interface was kept sharp, so mixing and reaction weren't tried. The wire's termination was chosen too, and it kept its formula, though a real interface may be richer in one of its elements. r²SCAN relaxed 10 of the forms. The lowest (on the finer mesh, where several were close), or a more symmetric one within 0.03 eV of it, was closed into the superlattice, whose second interface is as cut. That was relaxed again when shaken. Nothing there was over 0.05 eV lower.", "known_errors": "On the same structures of nine interfaces with small repeats and no magnetic metal, two of them with compound wires, VASP's r²SCAN (with rVV10 for one), on other k-points, gave works of separation within 0.05 J/m², and within 1.4%, of our DFT code's. In 12 interfaces with elemental wires that were drawn at random, and in five on SiO2, further anneals of twice the length, from another seed, found no form over 0.05 eV lower. No conductor's thickness was tested. A real liner is often amorphous, off its formula, oxidised or mixed with the wire, and a small cell has no widely spaced misfit dislocations.", "lab_check": "This sort missed its lab check, of works of adhesion. Differences between pairs were off by 1.35 J/m², or 143% of their measured size. Ours was the weakest of the one to three interfaces that we calculated for a pair. Those are at 0 K, and their bare faces can be far more reactive than real ones, while most measurements were made hot.", "doubts": ["Some of these results are doubtful; see the notes after them."], "works": {"about": "The work of adhesion parts the two materials, and leaves a perfect face of Al3Sc. It's also the work of separation. The last work parts the wire itself, and leaves its 12 nearest atoms in the cell on the partner, in the nearest minimum.", "work_of_adhesion_J_m2": {"r²SCAN": 3.39, "r²SCAN+rVV10": 3.77, "PBEsol": 3.6, "RPBE": 2.97}, "work_of_parting_within_the_wire_J_m2": {"r²SCAN": 2.6, "r²SCAN+rVV10": 2.94, "PBEsol": 2.74, "RPBE": 2.18}, "weaker_cut_by_the_works_of_separation_and_of_parting": {"within the wire": ["r²SCAN", "r²SCAN+rVV10", "PBEsol", "RPBE"]}}, "r²SCAN": {"surface_cells_of_wire_and_partner": [1, 4], "angle_between_their_shortest_lattice_vectors_deg": 0.0, "wire_strain_percent": 0, "partner_principal_strains_percent": [-1.6, -1.6], "wire_thickness_A": 14.2, "partner_thickness_A": 9.5, "wire_atoms_in_a_full_layer": 12, "wire_atoms_added_at_the_interface": 0, "wires_outer_layers": [{"atoms": 12, "spacing_from_the_partners_first_layer_A": 2.37}], "pairs_across_the_interface": {"Al-Ti": {"shortest_A": 2.79, "within_3.37_A": {"pairs_per_nm2": 31.1, "mean_A": 2.86}}, "Sc-Ti": {"shortest_A": 3.02, "within_3.96_A": {"pairs_per_nm2": 10.4, "mean_A": 3.02}}}, "layers": {"the wire's first layer": {"Al": {"atoms": 9, "range_of_heights_A": 0.0}, "Sc": {"atoms": 3, "range_of_heights_A": 0.0}}, "the partner's first layer": {"Ti": {"atoms": 12, "range_of_heights_A": 0.2}}, "the wire's middle": {"Al": {"atoms": 18}, "Sc": {"atoms": 6}}, "the partner's middle": {"Ti": {"atoms": 24}}}, "work_functions_of_the_bare_faces_eV": {"wire": 4.38, "partner, as strained": 4.05}, "sum_of_the_sizes_of_the_atoms_moments_muB": {"joined": 0.0, "parted between the materials": 23.5, "parted within the wire": 0.0}, "with_more_or_fewer_of_the_wires_atoms": {"about": "These are on the relaxations' mesh, with atoms taken from or given to bulk Al3Sc. The search's slabs have only about 8 Å of the wire, with a free face, and could slide and rebuild.", "lowest_slab_found_by_atoms_added_eV": {"-4": 5.68, "0": 0.0, "+4": 6.58, "+8": 5.71, "+12": 0.5, "+16": 6.6}}}, "structure": {"about": "The superlattice's repeat, relaxed in r²SCAN, in Å. The interface is at z = 11.82, with the wire below it, and x is the wire's [10-1].", "cell": [[5.779, 0.0, 0.0], [-2.89, 5.005, 0.0], [-2.89, 1.668, 23.633]], "atoms": ["Al -0.023 5.027 1.121", "Al 1.440 2.493 1.121", "Al -2.877 5.027 1.121", "Sc -1.450 2.514 1.147", "Sc 1.440 0.846 3.489", "Al 2.887 3.347 3.513", "Al 4.329 0.849 3.513", "Al -0.008 3.347 3.513", "Al -0.008 1.681 5.869", "Al -1.450 4.179 5.869", "Al 2.887 1.681 5.869", "Sc 1.440 4.182 5.894", "Sc -1.450 2.514 8.235", "Al 0.013 5.006 8.261", "Al 1.440 2.535 8.261", "Al -2.913 5.006 8.261", "Sc 1.440 0.846 10.546", "Al 2.839 3.375 10.660", "Al 4.329 0.793 10.660", "Al 0.041 3.375 10.660", "Ti -1.450 2.514 12.852", "Ti 0.006 5.010 13.051", "Ti -2.907 5.010 13.051", "Ti 1.440 2.527 13.051", "Ti 2.910 1.694 15.270", "Ti -1.450 4.153 15.270", "Ti -0.030 1.694 15.270", "Ti 1.440 4.182 15.383", "Ti -1.450 2.514 17.634", "Ti 0.020 5.002 17.748", "Ti -2.920 5.002 17.748", "Ti 1.440 2.543 17.748", "Ti 2.896 1.686 19.965", "Ti -1.450 4.169 19.965", "Ti -0.017 1.686 19.965", "Ti 1.440 4.182 20.167", "Al -2.848 3.321 22.355", "Al -4.340 5.904 22.355", "Al -0.052 3.321 22.355", "Sc -1.450 5.851 22.470"]}, "notes_on_the_results": {"doubts": ["For the parted cell our DFT code warned of lost_moment (in PBEsol)."]}, "run_times": ["search for the interface's forms with the learned potentials PET-MAD-XS and PET-MAD, 3 runs (96 atoms): 529 to 1,607 s each on 16 vCPUs (AMD EPYC).", "r²SCAN relaxation of a bulk crystal, in our DFT code, 2 runs (2 to 4 atoms): 7 to 8 s each on 8 vCPUs (AMD EPYC).", "r²SCAN relaxation, in our DFT code, 4 runs (92 to 100 atoms): 38 to 107 s each on 16 vCPUs (AMD EPYC).", "r²SCAN relaxation, in our DFT code, 12 runs (96 to 120 atoms): 7 to 19 s each on one H200.", "anneals by molecular dynamics, and relaxations with a learned potential, and not DFT, 2 runs (96 to 108 atoms): 379 to 427 s each on one shared H100.", "r²SCAN single point, in our DFT code, 6 runs (96 to 120 atoms): 10 to 109 s each on one H200.", "search for the second interface's translation with the learned potential PET-MAD (120 atoms): 35 s on 8 vCPUs (Intel Xeon).", "r²SCAN+rVV10 relaxation of a bulk crystal, in our DFT code (4 atoms): 9 s on 8 vCPUs (AMD EPYC).", "r²SCAN+rVV10 single point, in our DFT code, 2 runs (120 atoms): 34 to 92 s each on one H200.", "PBEsol relaxation of a bulk crystal, in our DFT code (4 atoms): 7 s on 8 vCPUs (AMD EPYC).", "PBEsol single point, in our DFT code, 2 runs (120 atoms): 17 to 34 s each on one H200.", "RPBE relaxation of a bulk crystal, in our DFT code (4 atoms): 7 s on 8 vCPUs (AMD EPYC).", "RPBE single point, in our DFT code, 2 runs (120 atoms): 20 to 29 s each on one H200.", "r²SCAN+rVV10 single point, in our DFT code (120 atoms): 34 s on one H100.", "PBEsol single point, in our DFT code (120 atoms): 18 s on one H100.", "RPBE single point, in our DFT code (120 atoms): 15 s on one H100."]}